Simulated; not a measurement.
{"title": "C dissolved in Ni₂Si, between its sites and at its vacancies", "series": ["C in silicides, at vacancies", "C in silicides, between the sites", "Light impurities in Ni₂Si, at Ni vacancies", "Light impurities in Ni₂Si, at Si vacancies", "Light impurities in Ni₂Si, between the sites"], "method": "Plane-wave PAW DFT in VASP 6.6.1, in a neutral periodic cell of the ideal crystal, of fixed size, with no spin–orbit coupling. The supercells have no spin, though PBEsol tested the guest's main structures for a moment. The learned potentials PET-OMat-S 1.0 and PET-MAD-S 1.6 proposed structures and shaped the optimiser's steps, and give none of the values. r²SCAN relaxed them with quicker settings: a coarse 2×2×2 k-mesh, a smearing of 0.2 eV, a cutoff of 400 eV, and softer PAW datasets, some with fewer semicore shells. Those also gave the guest's force constants, by central differences with the host held still. Its final energies are single points at 500 eV, with the recommended or harder datasets, on a 6×6×5 mesh in the coarse mesh's density (Harris's energy), extrapolated from a smearing of 0.1 eV to none. For those each structure was given any symmetry that it had within 0.1 Å, and stretched to those datasets' lattice, which was relaxed at 800 eV. r²SCAN+rVV10, PBEsol and RPBE gave single points at those structures on the coarse mesh, stretched to each one's own lattice (for r²SCAN+rVV10 only to first order, by the pressure), and take r²SCAN's correction for the mesh and its force constants. Each relaxed its own gases and elements.", "search": "Each potential relaxed the guest from starts all over the crystal and within 2.8 Å of each vacancy, and shook the lowest forms. Forms with a neighbour of another element in the vacancy, and the guest at that neighbour's site, were also sought. r²SCAN screened the unlike low ones by single points, and relaxed the likeliest. A lower form can be missed, and the guest meets no other defect or guest. Twenty random cases were searched again, harder and from another seed but with the same potentials. They gave no lower interstitial, and one trap that was 0.04 eV lower. ", "definitions": "A solution energy is that of putting one guest atom in the crystal, in the lowest form found, and is positive where that costs energy. It's static unless it has the zero-point energies, of the guest and the gas alone. At a vacancy the guest may take the empty site or lie beside it, and the removed atom joins its own pure element (face-centred cubic Ni; diamond-cubic Si), so those energies are lower in a crystal that is poor in that element, and the sites are not for one equilibrium. A binding energy is that gained when an interstitial guest meets a vacancy that is already there. A solubility is the guests per host atom in equilibrium with 1 bar of each named gas, for an ideal gas and guests that don't meet. Above about −2 it only says how far the guest's activity must fall for the solution to be dilute, and any compound that the guest forms with the host would cap it. Values at a temperature count the guest's own harmonic vibrations and its equivalent places, but not the host's vibrations, expansion, melting or changes of phase, which can be worth a decade or two. A relaxation volume is the defect's swelling of the crystal at a fixed shape: the rise in the cell's pressure times its volume, over the bulk modulus for an even scaling of the perfect crystal. A free crystal's can differ much where the crystal is anisotropic or its atoms shift under pressure, and a small one even in sign. The strain energy is roughly what the even swelling would release, and hasn't been taken off.", "known_errors": "We found no sound measurement for this sort of guest and host, so these values are unchecked. In tests, a still finer mesh moved solution and binding energies by up to 0.07 eV (6%) in eight cases, harder datasets at 600 eV by up to 0.04 eV (1%) in six, and a self-consistent density moved five solution energies by up to 0.03 eV (1%). Seventeen metals' vacancies were within 3% of a second program's. The fine mesh's own correction can be 0.6 eV (20 to 60%), so the other methods, which borrow it, aren't wholly independent. The cell's size wasn't tested. Relaxation volumes come from the coarse mesh, and were up to 12% off for five interstitials, and probably about 20% for copper's vacancy, though one doubtful test gave 50%.", "host": {"name": "Ni₂Si", "structure": "Co₂Si type", "space_group": "Pnma (62)", "r²SCAN lattice constants, Å": [4.942, 3.697, 7.008], "r²SCAN bulk modulus, under a uniform stretch with no relaxation, GPa": 226, "supercell": "96 sites, about 10 Å or more from their images", "formation energy, eV per atom": {"r²SCAN": -0.54, "r²SCAN+rVV10": -0.55, "PBEsol": -0.63, "RPBE": -0.52}, "r²SCAN mean Bader charges, e": {"Ni": -0.29, "Si": 0.57}}, "forms": {"as an interstitial": {"solution energy, eV": {"from diamond": {"static": {"r²SCAN": 2.8, "r²SCAN+rVV10": 2.84, "PBEsol": 2.8, "RPBE": 2.61}}, "from CH₄, leaving H₂": {"static": {"r²SCAN": 4.15, "r²SCAN+rVV10": 4.06, "PBEsol": 4.09, "RPBE": 4.06}, "with zero-point energies": {"r²SCAN": 3.6, "r²SCAN+rVV10": 3.52, "PBEsol": 3.57, "RPBE": 3.53}}}, "agreement": "r²SCAN, r²SCAN+rVV10, PBEsol and RPBE put the static solution energy from diamond from 2.61 to 2.84 eV, a spread of 8% of r²SCAN's value.", "log₁₀ of the solubility in this form": {"under CH₄ and H₂": {"100 °C": {"r²SCAN": -46.2, "r²SCAN+rVV10": -45.0, "PBEsol": -45.6, "RPBE": -45.2}, "400 °C": {"r²SCAN": -23.5, "r²SCAN+rVV10": -22.9, "PBEsol": -23.2, "RPBE": -23.0}, "800 °C": {"r²SCAN": -12.8, "r²SCAN+rVV10": -12.4, "PBEsol": -12.6, "RPBE": -12.5}}}, "r²SCAN's lowest form": {"form": "The guest lies 1.61 Å from the nearest site, which is one of Si.", "guest's nearest atoms' distances, Å": {"Si": [1.82, 1.82], "Ni": [1.91, 1.91, 1.98, 1.98]}, "guest's Bader charge, e": -1.9, "guest's Bader volume, Å³": 9.8, "quanta of the guest's vibrations, meV": [65, 80, 105], "relaxation volume, Å³": 8.8, "strain energy of the fixed cell, eV": 0.05, "atoms around the guest (x y z from it, Å)": "Si -1.19 -0.99 -0.94; Si 1.19 0.99 0.94; Ni -0.19 -1.03 1.60; Ni 0.19 1.03 -1.60; Ni -1.68 0.97 0.41; Ni 1.68 -0.97 -0.41; Si -1.06 2.81 -0.82; Si 1.06 -2.81 0.82; Ni -0.21 2.81 1.45; Ni 0.21 -2.81 -1.45; Si -1.43 0.93 2.71; Si 1.43 -0.93 -2.71; Ni -2.28 0.91 -2.10; Ni 2.28 -0.91 2.10; Ni -1.64 -2.79 0.41; Ni 1.64 2.79 -0.41; Ni -0.83 -0.94 -3.15; Ni 0.83 0.94 3.15"}}, "at the Ni vacancy": {"site": "Ni has 2 kinds of site, and its lowest vacancy found is on the Wyckoff site 4c with or without the guest.", "lone vacancy's formation energy, eV": {"r²SCAN": 1.18, "r²SCAN+rVV10": 1.23, "PBEsol": 1.28, "RPBE": 1.16}, "solution energy, with the making of the vacancy, eV": {"from diamond": {"static": {"r²SCAN": 3.62, "r²SCAN+rVV10": 3.66, "PBEsol": 3.65, "RPBE": 3.49}}, "from CH₄, leaving H₂": {"static": {"r²SCAN": 4.97, "r²SCAN+rVV10": 4.88, "PBEsol": 4.94, "RPBE": 4.94}, "with zero-point energies": {"r²SCAN": 4.4, "r²SCAN+rVV10": 4.31, "PBEsol": 4.38, "RPBE": 4.39}}}, "binding energy, eV": {"static": {"r²SCAN": 0.36, "r²SCAN+rVV10": 0.41, "PBEsol": 0.44, "RPBE": 0.28}, "with zero-point energies": {"r²SCAN": 0.39, "r²SCAN+rVV10": 0.44, "PBEsol": 0.46, "RPBE": 0.31}}, "agreement": "r²SCAN, r²SCAN+rVV10, PBEsol and RPBE put the static binding energy from 0.28 to 0.44 eV, a spread of 44% of r²SCAN's value.", "log₁₀ of the vacancies per host atom that would trap half of the guests": {"100 °C": {"r²SCAN": -6.1, "r²SCAN+rVV10": -6.8, "PBEsol": -7.1, "RPBE": -5.0}, "400 °C": {"r²SCAN": -3.8, "r²SCAN+rVV10": -4.2, "PBEsol": -4.4, "RPBE": -3.2}, "800 °C": {"r²SCAN": -2.8, "r²SCAN+rVV10": -3.0, "PBEsol": -3.1, "RPBE": -2.4}}, "in r²SCAN": {"form": "The guest lies 1.15 Å from the nearest site, which is one of Ni. Site with no atom of its own within 0.7 Å: Ni (1.2 Å from the guest).", "guest's nearest atoms' distances, Å": {"Ni": [1.93, 2.0, 2.03], "Si": [1.94, 1.96, 2.01]}, "guest's Bader charge, e": -1.95, "guest's Bader volume, Å³": 11.2, "quanta of the guest's vibrations, meV": [58, 65, 76], "relaxation volume, Å³": -0.2, "strain energy of the fixed cell, eV": 0.0, "atoms around the guest (x y z from it, Å)": "Ni -0.86 1.08 1.35; Si 0.94 0.69 -1.56; Si -1.63 -1.09 -0.04; Ni 1.68 0.83 0.68; Si 0.39 -1.03 1.68; Ni -1.39 0.88 -1.19; Ni 0.27 2.69 -0.38; Ni -0.34 -1.07 -2.78; Si 2.96 -1.07 -0.02; Ni -2.12 -1.04 2.23; Ni -0.78 -2.96 1.25; Si 0.84 -2.83 -1.54; Ni 2.16 -1.09 -2.28; Ni 1.03 0.78 3.09; Ni -3.23 0.68 0.57; Si 0.56 2.73 1.94; Si -2.07 2.69 0.03; Ni 1.70 -2.92 0.63"}}, "at the Si vacancy": {"lone vacancy's formation energy, eV": {"r²SCAN": 2.07, "r²SCAN+rVV10": 2.19, "PBEsol": 2.38, "RPBE": 1.83}, "solution energy, with the making of the vacancy, eV": {"from diamond": {"static": {"r²SCAN": 3.46, "r²SCAN+rVV10": 3.52, "PBEsol": 3.66, "RPBE": 3.33}}, "from CH₄, leaving H₂": {"static": {"r²SCAN": 4.81, "r²SCAN+rVV10": 4.74, "PBEsol": 4.95, "RPBE": 4.77}, "with zero-point energies": {"r²SCAN": 4.22, "r²SCAN+rVV10": 4.15, "PBEsol": 4.37, "RPBE": 4.2}}}, "binding energy, eV": {"static": {"r²SCAN": 1.41, "r²SCAN+rVV10": 1.51, "PBEsol": 1.52, "RPBE": 1.11}, "with zero-point energies": {"r²SCAN": 1.45, "r²SCAN+rVV10": 1.55, "PBEsol": 1.57, "RPBE": 1.16}}, "agreement": "r²SCAN, r²SCAN+rVV10, PBEsol and RPBE put the static binding energy from 1.11 to 1.52 eV, a spread of 29% of r²SCAN's value.", "log₁₀ of the vacancies per host atom that would trap half of the guests": {"100 °C": {"r²SCAN": -20.3, "r²SCAN+rVV10": -21.7, "PBEsol": -21.8, "RPBE": -16.3}, "400 °C": {"r²SCAN": -11.7, "r²SCAN+rVV10": -12.4, "PBEsol": -12.5, "RPBE": -9.5}, "800 °C": {"r²SCAN": -7.7, "r²SCAN+rVV10": -8.2, "PBEsol": -8.2, "RPBE": -6.3}}, "in r²SCAN": {"form": "The guest is on a site of Si, 0.34 Å from its centre.", "guest's nearest atoms' distances, Å": {"Ni": [1.93, 1.99, 2.0, 2.0, 2.05, 2.05]}, "guest's Bader charge, e": -0.77, "guest's Bader volume, Å³": 8.4, "quanta of the guest's vibrations, meV": [41, 51, 66], "relaxation volume, Å³": -3.1, "strain energy of the fixed cell, eV": 0.01, "atoms around the guest (x y z from it, Å)": "Ni 1.93 0.00 -0.04; Ni -0.94 0.00 1.75; Ni -1.22 -1.40 -0.76; Ni -1.22 1.40 -0.76; Ni 0.52 1.77 0.90; Ni 0.52 -1.77 0.90; Ni -0.17 0.00 -2.59; Ni 1.13 -1.93 -1.60; Ni 1.13 1.93 -1.60; Ni 1.57 0.00 2.55; Ni -3.03 0.00 0.10; Si -2.30 -1.82 1.32; Si -2.30 1.82 1.32; Si 2.34 0.00 -2.27; Si -2.53 0.00 -2.19"}}}, "run_times": ["a perfect crystal, relaxed in r²SCAN in VASP, 5 runs (1 to 12 atoms): 64 to 1,853 s each on 32 vCPUs (AMD EPYC, Intel Xeon).", "a perfect crystal, relaxed in PBEsol in VASP, 4 runs (1 to 12 atoms): 35 to 659 s each on 32 vCPUs (AMD EPYC, Intel Xeon).", "a perfect crystal, relaxed in RPBE in VASP, 4 runs (1 to 12 atoms): 33 to 1,436 s each on 32 vCPUs (AMD EPYC, Intel Xeon).", "a perfect crystal, relaxed in r²SCAN+rVV10 in VASP, 4 runs (1 to 12 atoms): 68 to 718 s each on 32 vCPUs (AMD EPYC, Intel Xeon).", "a reference gas, relaxed in r²SCAN in VASP, with its vibrations, 2 runs (2 to 5 atoms): 197 to 443 s each on 16 vCPUs (AMD EPYC).", "a reference gas, relaxed in PBEsol in VASP, with its vibrations, 2 runs (2 to 5 atoms): 195 to 223 s each on 16 vCPUs (AMD EPYC).", "a reference gas, relaxed in RPBE in VASP, with its vibrations, 2 runs (2 to 5 atoms): 90 to 269 s each on 16 vCPUs (AMD EPYC, Intel Xeon).", "a reference gas, relaxed in r²SCAN+rVV10 in VASP, with its vibrations, 2 runs (2 to 5 atoms): 550 to 2,214 s each on 16 vCPUs (AMD EPYC).", "single points in r²SCAN and r²SCAN+rVV10 in VASP, with Bader charges by critic2, and r²SCAN's levels on the fine mesh, 11 runs (95 to 97 atoms): 2,803 to 8,364 s each on 32 vCPUs (AMD EPYC, Intel Xeon).", "a PBEsol single point in VASP, on the coarse mesh, 11 runs (95 to 97 atoms): 351 to 741 s each on 16 vCPUs (AMD EPYC, Intel Xeon).", "a RPBE single point in VASP, on the coarse mesh, 11 runs (95 to 97 atoms): 411 to 774 s each on 16 vCPUs (AMD EPYC, Intel Xeon).", "a search for forms and paths with the learned potential PET-OMat-S 1.0, which only proposes structures (97 atoms): 753 s on 8 vCPUs (AMD EPYC).", "a search for forms and paths with the learned potential PET-MAD-S 1.6, which only proposes structures (97 atoms): 2,037 s on 8 vCPUs (AMD EPYC).", "the choice of the next runs, with any further paths from the learned potential PET-OMat-S 1.0, 4 runs: 2 to 3 s each on 4 vCPUs (AMD EPYC, Intel Xeon).", "a r²SCAN single point in VASP, to screen a proposed structure, 47 runs (95 to 97 atoms): 372 to 1,928 s each on 16 vCPUs (AMD EPYC, Intel Xeon).", "a r²SCAN relaxation in VASP, with the guest's force constants, 6 runs (96 to 97 atoms): 1,437 to 3,442 s each on 32 vCPUs (AMD EPYC, Intel Xeon).", "a r²SCAN search for a saddle in VASP, with the guest's force constants and a descent to its ends, 5 runs (97 atoms): 1,649 to 6,555 s each on 32 vCPUs (AMD EPYC, Intel Xeon).", "PBEsol single points in VASP, with and without spin, 4 runs (96 to 97 atoms): 1,281 to 1,650 s each on 16 vCPUs (AMD EPYC, Intel Xeon).", "a search for single sites' forms with the learned potential PET-MAD-S 1.6, which only proposes structures, 2 runs (95 atoms): 333 to 685 s each on 4 vCPUs (AMD EPYC).", "a search for single sites' forms with the learned potential PET-OMat-S 1.0, which only proposes structures, 2 runs (95 atoms): 196 to 494 s each on 4 vCPUs (AMD EPYC).", "a r²SCAN relaxation in VASP, 4 runs (95 atoms): 581 to 1,068 s each on 32 vCPUs (AMD EPYC, Intel Xeon).", "a search for the guest's forms at a vacancy with the learned potential PET-OMat-S 1.0, which only proposes structures, 4 runs (96 atoms): 143 to 316 s each on 8 vCPUs (AMD EPYC, Intel Xeon).", "a search for the guest's forms at a vacancy with the learned potential PET-MAD-S 1.6, which only proposes structures, 2 runs (96 atoms): 263 to 307 s each on 8 vCPUs (Intel Xeon)."]}